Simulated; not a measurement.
{"formula": "PtSi2", "space_group": "Cmce", "property": "Bader charges", "method": {"name": "r²SCAN, with Bader's analysis of the density", "program": "our DFT code", "known_error": "In our tests on over 100 crystals, our DFT code's and VASP's mean charges of an element differed by 0.01 e in the median, and by about 0.3 e at most, in perchlorates, where our DFT code's match a calculation with all the electrons."}, "notes": ["Sites are numbered by element in the order of the structure's list, and are given only where an element's atoms differ by 0.05 e or more.", "A Bader charge is not an oxidation state: in a salt it's usually smaller, and in an alloy it also counts how the atoms share the space.", "Our own script averages the atoms' charges, and gives any maximum of the density on a bond between two like atoms of a non-metal or metalloid to those atoms.", "Electrons between the atoms, as in an electride, count as an atom's unless the density has a maximum there.", "The values leave out spin–orbit coupling."], "structure": {"cell": {"a": 11.13, "b": 5.775, "c": 5.773}, "sites": [["Pt", "8d", 0.1248, 0, 0], ["Si", "8e", 0.25, 0.2456, 0.25], ["Si", "8f", 0, 0.1464, 0.3531]], "relaxed_in": "r²SCAN", "starting_structure": "a guess, made by putting other elements into a known structure and scaling its cell"}, "values": {"mean_charges_e": {"Pt": -1.64, "Si": 0.82}, "charges_of_unlike_sites_e": {"Si1": 1.11, "Si2": 0.53}, "mean_basin_volumes_Å3": {"Pt": 21.2, "Si": 12.6}}, "ground_state": {"method": "r²SCAN", "program": "our DFT code", "energy_above_hull_meV_per_atom": 130, "magnetic_order": "none"}, "notes_on_the_results": {"notes": ["The remaining notes are on the crystal's structure and ground state.", "Another structure of this formula, one built by analogy with a form of NiSi₂, in space group Fm-3m, lies 99 meV per atom below the crystal."]}, "run_times": {"this_property": ["Our DFT code, r²SCAN single point with Bader charges (12 atoms, 432 k-points): 41 s on 4 vCPUs (AMD EPYC)."]}}